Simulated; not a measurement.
{"material": "Cmce P(010) on P4₁2₁2 TeO₂(101)", "family": "junctions of semiconductors and insulators", "design": {"substrate": "TeO2", "film": "P", "fit": 1}, "method": "One abrupt interface between two stoichiometric slabs in vacuum, at 0 K, with the film strained to the substrate. Indices are on the axes of each space group's standard setting. Each crystal was relaxed beforehand in r²SCAN+rVV10 in VASP. The learned potential PET-MAD ranked its faces and endings, and with D3 chose the arrangement, and but for magnetic metals and some other magnets set the film's thinning and inner displacements and each slab's far face, which DFT holds as they are. r²SCAN+rVV10 in our DFT code (PAW, 480 eV, dipole correction) relaxed up to 6 Å on each side of the interface, and the same atoms of each slab alone, for up to three pairs of endings. The values are those of the pair with the highest work of separation less the cost of its two cuts, which is the potential's less what the bare slabs gain in DFT. Band edges are those of the unstrained bulk crystals in HSE06, plus any spin–orbit shift from r²SCAN in VASP, lined up by the atoms' potentials in each slab's middle, and followed to the interface along any field there.", "check_against_measurements": {"summary": "The valence offsets were compared with published measurements on 103 pairs, whatever face was measured, and the conduction offsets on 40, many of them derived from measured gaps. They were 0.91 and 0.93 eV off (root mean square). Half of the valence offsets were within 0.38 eV, but 19 missed by over 1 eV, and the worst by 3.9 eV. Sorted afterwards, those with a face that is said to be made neutral by a partly filled plane, or with a warning of a field, did no better than predicting no change, and those with a gap of over 6 eV were about 1.2 eV off. The work and the dipole are unchecked. About a fifth of the library was added after this comparison: most of its magnets, ordered alloys and semimetals, every crystal of over 24 atoms, and those with Pr, Nd or a noble gas.", "properties": {"valence offset": {"bar": "missed, with a mean error in a change of 0.92 eV, against a bar of 0.35 and 1.76 for predicting no change", "least_change_taken_as_resolved": "0.95 eV"}, "conduction offset": {"bar": "missed, with a mean error in a change of 0.70 eV, against a bar of 0.35 and 1.42 for predicting no change", "least_change_taken_as_resolved": "0.95 eV"}}}, "known_limit": "Our DFT code often warns that a k-mesh, which is shifted off Γ, lacks the crystal's symmetry. For 107 bulk crystals with that warning, the HSE06 gaps were within 0.1 eV of VASP's. Its effect on the slabs is untested.", "warnings": ["Nothing tests how far the two crystals would react in time, or whether this interface could be grown. Other faces, endings or oxygen contents can give very different values."], "caution": "Some of these results are doubtful; see the notes after them.", "substrate": {"formula": "TeO2", "space_group": "P4_12_12", "lattice_lengths_A": [4.776, 4.776, 7.6], "face": "(101)", "cells_in_the_ending": 1, "outer_planes_before_relaxing": "TeO₂, TeO at 0.9 Å, O at 1.2 Å, TeO at 1.7 Å", "on_the_relaxed_bare_face": "each element's outermost atom lies at a depth of 0.0 Å for O and 0.1 Å for Te", "hse06_gap_eV": 4.13, "r2scan_rvv10_gap_without_spin_orbit_coupling_eV": 3.46, "spin_orbit_coupling_included": true, "bare_ionisation_energy_eV": 7.07, "bare_electron_affinity_eV": 2.94}, "film": {"formula": "P", "space_group": "Cmce", "lattice_lengths_A": [3.287, 10.659, 4.484], "face": "(010)", "cells_in_the_ending": 1, "outer_planes_before_relaxing": "P₂, P₂ at 2.1 Å", "note": "The lattice lengths are the unstrained crystal's, and the bare levels the strained film's.", "hse06_gap_eV": 0.39, "r2scan_rvv10_gap_without_spin_orbit_coupling_eV": 0.01, "spin_orbit_coupling_included": false, "bare_ionisation_energy_eV": 4.59, "bare_electron_affinity_eV": 4.2}, "fit": "6 cells of P(010) on 2 of TeO₂(101), with [001] along [10-1], in 85.7 Å² and 240 atoms; the film is strained by +0.1% and −3.1% in the plane and +0.9% along its normal", "values": {"valence_offset_eV": 2.54, "conduction_offset_eV": -1.2, "work_of_separation_J_per_m2": 0.33, "shortest_distance_across_A": 3.06, "interface_dipole_eV": 0.06, "alignment": "straddling (type I), with the lower conduction edge in P and the higher valence edge in P"}, "standard_errors": {}, "definitions": {"valence_offset_eV": "The film's valence edge less the substrate's.", "conduction_offset_eV": "The film's conduction edge less the substrate's.", "work_of_separation_J_per_m2": "The energy to part the interface into two relaxed slabs, with the film still strained.", "shortest_distance_across_A": "The shortest distance between an atom of the substrate and one of the film.", "interface_dipole_eV": "How far joining raises the film's levels against the substrate's, from where a common vacuum level puts them."}, "search": ["the learned potential PET-MAD, with D3's dispersion, relaxed 32 placings, and has a work of separation of 0.36 J/m² for this one", "TeO₂ ends, before relaxing and in one cell of its face, in TeO₂, TeO at 0.9 Å, O at 1.2 Å, TeO at 1.7 Å", "P ends, before relaxing and in one cell of its face, in P₂, P₂ at 2.1 Å"], "other_endings": [], "bonding": "shortest distance across 3.06 Å (P–O, the film's atom first); contacts within 1.17 times their covalent radii and 0.7 Å of both atoms' shortest: none", "structure": {"cell_A": [[0.0, 8.976, 0.0], [-9.552, 0.0, 0.0], [0.0, 0.0, 60.48]], "symbols": "Te O O O Te O O Te O O O Te Te O O O Te O O Te O O O Te Te O O O Te O O Te O O O Te Te O O O Te O O Te O O O Te Te O O O Te O O Te O O O Te Te O O O Te O O Te O O O Te Te O O O Te O O Te O O O Te Te O O O Te O O Te O O O Te Te O O O Te O O Te O O O Te Te O O O Te O O Te O O O Te P P P P P P P P P P P P P P P P P P P P P P P P P P P P P P P P P P P P P P P P P P P P P P P P P P P P P P P P P P P P P P P P P P P P P P P P P P P P P P P P P P P P P P P P P P P P P P P P P P P P P P P P P P P P P P P P P P P P P P P P", "substrate_atoms": 120, "positions_from_the_learned_potential_A": [[-0.04, 7.47, 7.66], [-4.05, 5.41, 7.8], [-0.91, 0.23, 7.56], [-0.75, 2.97, 8.06], [-2.1, 1.7, 8.39], [-1.4, 6.71, 8.74], [-3.74, 8.15, 9.15], [-4.61, 4.39, 9.28], [-3.21, 3.12, 9.54], [-3.16, 5.57, 10.43], [-1.66, 1.05, 10.13], [-2.5, 7.32, 10.42], [-0.09, 1.4, 11.57], [-4.12, 7.74, 11.73], [-0.65, 3.18, 11.78], [-1.15, 5.8, 12.29], [-2.28, 4.29, 12.59], [-1.23, 0.51, 12.79], [-3.62, 1.86, 13.21], [-4.67, 7.05, 13.42], [-3.54, 5.57, 13.7], [-3.04, 8.14, 14.23], [-1.73, 3.69, 14.29], [-2.5, 0.96, 14.43], [-0.11, 3.95, 15.62], [-4.12, 1.22, 15.76], [-0.66, 5.74, 15.82], [-1.16, 8.32, 16.35], [-2.28, 6.83, 16.63], [-1.23, 3.05, 16.84], [-3.62, 4.4, 17.26], [-4.67, 0.62, 17.46], [-3.54, 8.11, 17.75], [-3.04, 1.71, 18.27], [-1.73, 6.23, 18.34], [-2.5, 3.5, 18.47], [-0.11, 6.49, 19.67], [-4.12, 3.76, 19.8], [-0.66, 8.29, 19.87], [-1.16, 1.88, 20.39], [-2.28, 0.4, 20.68], [-1.23, 5.59, 20.88], [-3.62, 6.94, 21.3], [-4.67, 3.17, 21.53], [-3.54, 1.66, 21.83], [-3.03, 4.26, 22.32], [-1.72, 8.7, 22.36], [-2.48, 6.05, 22.53], [-0.11, 0.14, 23.67], [-4.06, 6.35, 23.97], [-0.75, 1.89, 23.69], [-0.92, 4.36, 24.54], [-2.26, 3.05, 24.82], [-1.35, 8.27, 24.91], [-3.8, 0.71, 25.37], [-4.49, 5.75, 25.73], [-3.21, 4.41, 26.07], [-3.21, 7.16, 26.5], [-1.67, 2.06, 26.31], [-2.41, 8.95, 26.43], [-4.82, 7.47, 7.66], [-8.83, 5.41, 7.8], [-5.68, 0.23, 7.56], [-5.52, 2.97, 8.06], [-6.88, 1.7, 8.39], [-6.18, 6.71, 8.74], [-8.52, 8.15, 9.15], [-9.38, 4.39, 9.28], [-7.99, 3.12, 9.54], [-7.93, 5.57, 10.43], [-6.44, 1.05, 10.13], [-7.28, 7.32, 10.42], [-4.87, 1.4, 11.57], [-8.89, 7.74, 11.73], [-5.42, 3.18, 11.78], [-5.92, 5.8, 12.29], [-7.05, 4.29, 12.59], [-6.01, 0.51, 12.79], [-8.4, 1.86, 13.21], [-9.44, 7.05, 13.42], [-8.32, 5.57, 13.7], [-7.82, 8.14, 14.23], [-6.51, 3.69, 14.29], [-7.27, 0.96, 14.43], [-4.88, 3.95, 15.62], [-8.9, 1.22, 15.76], [-5.43, 5.74, 15.82], [-5.93, 8.32, 16.35], [-7.05, 6.83, 16.63], [-6.01, 3.05, 16.84], [-8.4, 4.4, 17.26], [-9.44, 0.62, 17.46], [-8.32, 8.11, 17.75], [-7.82, 1.71, 18.27], [-6.51, 6.23, 18.34], [-7.27, 3.5, 18.47], [-4.88, 6.49, 19.67], [-8.9, 3.76, 19.8], [-5.43, 8.29, 19.87], [-5.93, 1.88, 20.39], [-7.05, 0.4, 20.68], [-6.01, 5.59, 20.88], [-8.4, 6.94, 21.3], [-9.44, 3.17, 21.53], [-8.32, 1.66, 21.82], [-7.8, 4.25, 22.32], [-6.5, 8.7, 22.36], [-7.26, 6.05, 22.53], [-4.88, 0.14, 23.67], [-8.85, 6.35, 23.94], [-5.53, 1.88, 23.69], [-5.68, 4.35, 24.61], [-7.03, 3.03, 24.84], [-6.12, 8.27, 24.92], [-8.58, 0.69, 25.39], [-9.29, 5.74, 25.69], [-8.03, 4.38, 26.06], [-7.98, 7.11, 26.46], [-6.47, 2.03, 26.33], [-7.19, 8.91, 26.43], [-3.34, 5.19, 52.91], [-1.74, 3.72, 52.92], [-3.34, 5.96, 50.81], [-1.75, 7.44, 50.82], [-1.74, 5.15, 47.57], [-3.33, 3.66, 47.57], [-1.74, 5.91, 45.44], [-3.33, 7.39, 45.45], [-3.33, 5.15, 42.19], [-1.74, 3.66, 42.19], [-3.33, 5.91, 40.06], [-1.74, 7.39, 40.07], [-1.74, 5.15, 36.81], [-3.33, 3.66, 36.81], [-1.74, 5.91, 34.68], [-3.33, 7.39, 34.69], [-3.34, 5.31, 31.46], [-1.75, 3.83, 31.43], [-3.35, 6.08, 29.37], [-1.75, 7.56, 29.42], [-3.34, 0.7, 52.91], [-1.74, 8.21, 52.92], [-3.34, 1.47, 50.81], [-1.75, 2.95, 50.82], [-1.74, 0.66, 47.57], [-3.33, 8.15, 47.57], [-1.74, 1.42, 45.44], [-3.33, 2.9, 45.45], [-3.33, 0.66, 42.19], [-1.74, 8.15, 42.19], [-3.33, 1.42, 40.06], [-1.74, 2.9, 40.07], [-1.74, 0.66, 36.81], [-3.33, 8.15, 36.81], [-1.74, 1.42, 34.68], [-3.33, 2.9, 34.69], [-3.34, 0.86, 31.42], [-1.75, 8.36, 31.5], [-3.34, 1.63, 29.31], [-1.74, 3.11, 29.3], [-6.52, 5.19, 52.91], [-4.93, 3.72, 52.92], [-6.52, 5.96, 50.81], [-4.93, 7.44, 50.82], [-4.92, 5.15, 47.57], [-6.51, 3.66, 47.57], [-4.92, 5.91, 45.44], [-6.51, 7.39, 45.45], [-6.51, 5.15, 42.19], [-4.92, 3.66, 42.19], [-6.51, 5.91, 40.06], [-4.92, 7.39, 40.07], [-4.92, 5.15, 36.81], [-6.51, 3.66, 36.81], [-4.92, 5.91, 34.68], [-6.51, 7.39, 34.69], [-6.52, 5.31, 31.43], [-4.93, 3.83, 31.43], [-6.53, 6.1, 29.34], [-4.93, 7.58, 29.37], [-6.52, 0.7, 52.91], [-4.93, 8.21, 52.92], [-6.52, 1.47, 50.81], [-4.93, 2.95, 50.82], [-4.92, 0.66, 47.57], [-6.51, 8.15, 47.57], [-4.92, 1.42, 45.44], [-6.51, 2.9, 45.45], [-6.51, 0.66, 42.19], [-4.92, 8.15, 42.19], [-6.51, 1.42, 40.06], [-4.92, 2.9, 40.07], [-4.92, 0.66, 36.81], [-6.51, 8.15, 36.81], [-4.92, 1.42, 34.68], [-6.51, 2.9, 34.69], [-6.52, 0.87, 31.5], [-4.93, 8.35, 31.47], [-6.53, 1.6, 29.39], [-4.94, 3.1, 29.31], [-0.15, 5.19, 52.91], [-8.11, 3.72, 52.92], [-0.15, 5.96, 50.81], [-8.11, 7.44, 50.82], [-8.1, 5.15, 47.57], [-0.15, 3.66, 47.57], [-8.11, 5.91, 45.44], [-0.15, 7.39, 45.45], [-0.14, 5.15, 42.19], [-8.1, 3.66, 42.19], [-0.15, 5.91, 40.06], [-8.11, 7.39, 40.07], [-8.1, 5.15, 36.81], [-0.15, 3.66, 36.81], [-8.11, 5.91, 34.68], [-0.15, 7.39, 34.69], [-0.16, 5.3, 31.45], [-8.12, 3.83, 31.43], [-0.14, 6.11, 29.36], [-8.11, 7.6, 29.44], [-0.15, 0.7, 52.91], [-8.11, 8.21, 52.92], [-0.15, 1.47, 50.81], [-8.11, 2.95, 50.82], [-8.1, 0.66, 47.57], [-0.15, 8.15, 47.57], [-8.11, 1.42, 45.44], [-0.15, 2.9, 45.45], [-0.14, 0.66, 42.19], [-8.1, 8.15, 42.19], [-0.15, 1.42, 40.06], [-8.11, 2.9, 40.07], [-8.1, 0.66, 36.81], [-0.15, 8.15, 36.81], [-8.11, 1.42, 34.68], [-0.15, 2.9, 34.69], [-0.16, 0.87, 31.43], [-8.12, 8.36, 31.53], [-0.16, 1.6, 29.31], [-8.12, 3.09, 29.31]], "relaxed_positions_A": [[-0.04, 7.47, 7.66], [-4.05, 5.41, 7.8], [-0.91, 0.23, 7.56], [-0.75, 2.97, 8.06], [-2.1, 1.7, 8.39], [-1.4, 6.71, 8.74], [-3.74, 8.15, 9.15], [-4.61, 4.39, 9.28], [-3.21, 3.12, 9.54], [-3.16, 5.57, 10.43], [-1.66, 1.05, 10.13], [-2.5, 7.32, 10.42], [-0.09, 1.4, 11.57], [-4.12, 7.74, 11.73], [-0.65, 3.18, 11.78], [-1.15, 5.8, 12.29], [-2.28, 4.29, 12.59], [-1.23, 0.51, 12.79], [-3.62, 1.86, 13.21], [-4.67, 7.05, 13.42], [-3.54, 5.57, 13.7], [-3.04, 8.14, 14.23], [-1.73, 3.69, 14.29], [-2.5, 0.96, 14.43], [-0.11, 3.95, 15.62], [-4.12, 1.22, 15.76], [-0.66, 5.74, 15.82], [-1.16, 8.32, 16.35], [-2.28, 6.83, 16.63], [-1.23, 3.05, 16.84], [-3.62, 4.4, 17.26], [-4.67, 0.62, 17.46], [-3.54, 8.11, 17.75], [-3.04, 1.71, 18.27], [-1.73, 6.23, 18.34], [-2.5, 3.5, 18.47], [-0.11, 6.49, 19.67], [-4.12, 3.76, 19.8], [-0.66, 8.29, 19.87], [-1.16, 1.88, 20.39], [-2.28, 0.4, 20.68], [-1.23, 5.59, 20.88], [-3.62, 6.94, 21.3], [-4.67, 3.17, 21.52], [-3.54, 1.66, 21.82], [-3.04, 4.26, 22.32], [-1.73, 8.7, 22.37], [-2.48, 6.05, 22.51], [-0.11, 0.13, 23.65], [-4.07, 6.37, 23.95], [-0.75, 1.87, 23.69], [-0.9, 4.35, 24.52], [-2.24, 3.04, 24.82], [-1.31, 8.26, 24.93], [-3.77, 0.7, 25.33], [-4.51, 5.74, 25.68], [-3.19, 4.44, 26.03], [-3.25, 7.18, 26.48], [-1.67, 2.08, 26.31], [-2.42, 8.92, 26.4], [-4.82, 7.47, 7.66], [-8.83, 5.41, 7.8], [-5.68, 0.23, 7.56], [-5.52, 2.97, 8.06], [-6.88, 1.7, 8.39], [-6.18, 6.71, 8.74], [-8.52, 8.15, 9.15], [-9.38, 4.39, 9.28], [-7.99, 3.12, 9.54], [-7.93, 5.57, 10.43], [-6.44, 1.05, 10.13], [-7.28, 7.32, 10.42], [-4.87, 1.4, 11.57], [-8.89, 7.74, 11.73], [-5.42, 3.18, 11.78], [-5.92, 5.8, 12.29], [-7.05, 4.29, 12.59], [-6.01, 0.51, 12.79], [-8.4, 1.86, 13.21], [-9.44, 7.05, 13.42], [-8.32, 5.57, 13.7], [-7.82, 8.14, 14.23], [-6.51, 3.69, 14.29], [-7.27, 0.96, 14.43], [-4.88, 3.95, 15.62], [-8.9, 1.22, 15.76], [-5.43, 5.74, 15.82], [-5.93, 8.32, 16.35], [-7.05, 6.83, 16.63], [-6.01, 3.05, 16.84], [-8.4, 4.4, 17.26], [-9.44, 0.62, 17.46], [-8.32, 8.11, 17.75], [-7.82, 1.71, 18.27], [-6.51, 6.23, 18.34], [-7.27, 3.5, 18.47], [-4.88, 6.49, 19.67], [-8.9, 3.76, 19.8], [-5.43, 8.29, 19.87], [-5.93, 1.88, 20.39], [-7.05, 0.4, 20.68], [-6.01, 5.59, 20.88], [-8.4, 6.94, 21.3], [-9.44, 3.16, 21.52], [-8.31, 1.66, 21.82], [-7.8, 4.26, 22.32], [-6.5, 8.7, 22.36], [-7.26, 6.05, 22.51], [-4.87, 0.14, 23.64], [-8.85, 6.37, 23.92], [-5.53, 1.87, 23.68], [-5.67, 4.34, 24.58], [-7.02, 3.03, 24.82], [-6.07, 8.26, 24.92], [-8.56, 0.67, 25.35], [-9.29, 5.73, 25.65], [-8.0, 4.41, 26.02], [-7.99, 7.12, 26.43], [-6.46, 2.05, 26.32], [-7.19, 8.88, 26.39], [-3.35, 5.35, 52.98], [-1.76, 3.87, 52.99], [-3.35, 6.11, 50.88], [-1.76, 7.59, 50.88], [-1.75, 5.3, 47.63], [-3.34, 3.81, 47.63], [-1.75, 6.06, 45.51], [-3.35, 7.54, 45.51], [-3.34, 5.3, 42.25], [-1.75, 3.81, 42.25], [-3.35, 6.06, 40.13], [-1.75, 7.54, 40.13], [-1.75, 5.3, 36.87], [-3.34, 3.81, 36.87], [-1.75, 6.06, 34.75], [-3.35, 7.54, 34.75], [-3.35, 5.3, 31.49], [-1.76, 3.8, 31.46], [-3.35, 6.07, 29.37], [-1.75, 7.54, 29.43], [-3.35, 0.86, 52.98], [-1.76, 8.36, 52.99], [-3.35, 1.62, 50.88], [-1.76, 3.11, 50.88], [-1.75, 0.81, 47.63], [-3.34, 8.3, 47.63], [-1.75, 1.57, 45.51], [-3.35, 3.06, 45.51], [-3.34, 0.81, 42.25], [-1.75, 8.3, 42.25], [-3.35, 1.57, 40.13], [-1.75, 3.06, 40.13], [-1.75, 0.81, 36.87], [-3.34, 8.3, 36.87], [-1.75, 1.57, 34.75], [-3.35, 3.06, 34.75], [-3.35, 0.85, 31.48], [-1.76, 8.34, 31.54], [-3.34, 1.59, 29.34], [-1.74, 3.08, 29.31], [-6.54, 5.35, 52.98], [-4.94, 3.87, 52.99], [-6.54, 6.11, 50.88], [-4.95, 7.59, 50.88], [-4.94, 5.3, 47.63], [-6.53, 3.81, 47.63], [-4.94, 6.06, 45.51], [-6.53, 7.54, 45.51], [-6.53, 5.3, 42.25], [-4.94, 3.81, 42.25], [-6.53, 6.06, 40.13], [-4.94, 7.54, 40.13], [-4.94, 5.3, 36.87], [-6.53, 3.81, 36.87], [-4.94, 6.06, 34.75], [-6.53, 7.54, 34.75], [-6.53, 5.29, 31.49], [-4.93, 3.8, 31.47], [-6.54, 6.08, 29.37], [-4.94, 7.57, 29.39], [-6.54, 0.86, 52.98], [-4.94, 8.36, 52.99], [-6.54, 1.62, 50.88], [-4.95, 3.11, 50.88], [-4.94, 0.81, 47.63], [-6.53, 8.3, 47.63], [-4.94, 1.57, 45.51], [-6.53, 3.06, 45.51], [-6.53, 0.81, 42.25], [-4.94, 8.3, 42.25], [-6.53, 1.57, 40.13], [-4.94, 3.06, 40.13], [-4.94, 0.81, 36.87], [-6.53, 8.3, 36.87], [-4.94, 1.57, 34.75], [-6.53, 3.06, 34.75], [-6.52, 0.86, 31.54], [-4.94, 8.33, 31.51], [-6.53, 1.58, 29.4], [-4.94, 3.07, 29.32], [-0.17, 5.35, 52.98], [-8.13, 3.87, 52.99], [-0.17, 6.11, 50.88], [-8.13, 7.59, 50.88], [-8.12, 5.3, 47.63], [-0.16, 3.81, 47.63], [-8.12, 6.06, 45.51], [-0.16, 7.54, 45.51], [-0.16, 5.3, 42.25], [-8.12, 3.81, 42.25], [-0.16, 6.06, 40.13], [-8.12, 7.54, 40.13], [-8.12, 5.3, 36.87], [-0.16, 3.81, 36.87], [-8.12, 6.06, 34.75], [-0.16, 7.54, 34.75], [-0.16, 5.29, 31.5], [-8.12, 3.8, 31.48], [-0.14, 6.08, 29.39], [-8.12, 7.58, 29.46], [-0.17, 0.86, 52.98], [-8.13, 8.36, 52.99], [-0.17, 1.62, 50.88], [-8.13, 3.11, 50.88], [-8.12, 0.81, 47.63], [-0.16, 8.3, 47.63], [-8.12, 1.57, 45.51], [-0.16, 3.06, 45.51], [-0.16, 0.81, 42.25], [-8.12, 8.3, 42.25], [-0.16, 1.57, 40.13], [-8.12, 3.06, 40.13], [-8.12, 0.81, 36.87], [-0.16, 8.3, 36.87], [-8.12, 1.57, 34.75], [-0.16, 3.06, 34.75], [-0.17, 0.86, 31.49], [-8.12, 8.34, 31.57], [-0.16, 1.57, 29.33], [-8.12, 3.07, 29.34]], "largest_force_eV_per_A": 0.106}, "notes_on_the_results": {"warnings": ["r²SCAN all but closes P's gap, so its edges are less sure."]}, "run_times": ["structure search with the learned potential PET-MAD and D3 (240 atoms): 637 s on 16 vCPUs (Intel Xeon).", "r²SCAN+rVV10 potentials and edges of a bulk crystal in our DFT code, 2 runs (4 to 12 atoms): 5 to 6 s each on 16 vCPUs (AMD EPYC).", "HSE06 band edges of a bulk crystal in our DFT code, 2 runs (4 to 12 atoms): 7 to 10 s each on 16 vCPUs (AMD EPYC).", "r²SCAN+rVV10 relaxation of a slab in our DFT code, 3 runs (120 to 240 atoms): 105 to 1,366 s each on 16 vCPUs (AMD EPYC, Intel Xeon).", "r²SCAN+rVV10 single point of a slab in our DFT code, 3 runs (120 to 240 atoms): 60 to 375 s each on 16 vCPUs (AMD EPYC)."]}